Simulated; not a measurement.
{"formula": "Y2Si9B36C", "space_group": "Cm", "property": "surface energy and band edges", "of": {"face": "(0 0 1)", "terminations": ["B, with SiB2 at 0.18 Å beneath it as cut", "2 Y, with SiB at 0.53 Å beneath it as cut"]}, "method": {"name": "r²SCAN on a slab, with HSE06 for the band edges that are marked so", "program": "dft", "known_error": "We haven't tested such a face's values against measurement."}, "notes": ["The surface stress is rough: in our test on one face of a metal, it went from 0.8 to 1.9 N/m with the mesh and the thickness.", "The slab's two sides differ, so its energy and stress are their means, and any pair of numbers is in the order of the terminations.", "The slab is bare and stoichiometric. A learned potential (PET-OMat) chose its cut and starting positions, from which r²SCAN relaxed it, with its middle held. A reconstruction may have been missed.", "The remaining notes are on the crystal's structure and ground state.", "In an intermetallic compound, boride, carbide or silicide of a transition metal, the gap in r²SCAN can be too wide as well as too narrow."], "caution": "Some of these results are doubtful; see the notes after them.", "values": {"mean_surface_energy_J_per_m2": 2.63, "ionisation_energy_eV": null, "electron_affinity_eV": null, "mean_tensile_surface_stress_averaged_over_directions_N_per_m": 2.1, "outer_atoms_move_out_from_slab_middle_A": [{"B": -0.18}, {"Y": -0.26}]}, "structure": {"cell": {"a": 12.477, "b": 10.099, "c": 7.993, "beta": 105.43}, "sites": [["Y", "4b", 0.0007, 0.2492, -0.0008], ["Si", "2a", 0.0134, 0, 0.8352], ["Si", "2a", 0.1779, 0, 0.0724], ["Si", "2a", 0.3191, 0, 0.9275], ["Si", "2a", 0.4868, 0, 0.1583], ["Si", "2a", 0.7955, 0, 0.4554], ["Si", "4b", 0.2121, 0.1946, 0.2446], ["Si", "4b", 0.2899, 0.1934, 0.7529], ["B", "2a", 0.6249, 0, 0.0536], ["B", "2a", 0.7328, 0, 0.7726], ["B", "2a", 0.7562, 0, 0.203], ["B", "2a", 0.872, 0, 0.9332], ["B", "4b", 0.0151, 0.1571, 0.6743], ["B", "4b", 0.0385, 0.0866, 0.4789], ["B", "4b", 0.0541, 0.3251, 0.6985], ["B", "4b", 0.0931, 0.2209, 0.376], ["B", "4b", 0.1035, 0.3709, 0.5159], ["B", "4b", 0.1328, 0.2069, 0.6053], ["B", "4b", 0.1397, 0.41, 0.8698], ["B", "4b", 0.215, 0.3552, 0.0794], ["B", "4b", 0.2833, 0.3567, 0.9081], ["B", "4b", 0.358, 0.4099, 0.1237], ["B", "4b", 0.3708, 0.1996, 0.3929], ["B", "4b", 0.4021, 0.3546, 0.4929], ["B", "4b", 0.4108, 0.214, 0.6248], ["B", "4b", 0.4472, 0.3216, 0.3019], ["B", "4b", 0.4631, 0.0837, 0.5218], ["B", "4b", 0.4901, 0.1515, 0.3272], ["C", "2a", 0.6836, 0, 0.564]], "relaxed_in": "r²SCAN", "starting_structure": "a guess, made by putting other elements into another crystal's structure, and relaxing or resizing it with learned potentials", "slab": {"atoms": 144, "thickness_A": 23.1, "surface_cell": {"a": 8.03, "b": 8.03, "gamma": 102.0}}}, "ground_state": {"method": "r²SCAN", "program": "dft", "energy_above_hull_meV_per_atom": 0, "magnetic_order": "none"}, "notes_on_the_results": {"notes": ["Once relaxed, the slab seems to have an electric field inside, which tilts its levels from one face to the other. So its levels are unreliable, and aren't given as values.", "Relaxing moves B atoms by up to 1.2 Å, so the values are of a face that has rearranged, and may no longer end as it was cut.", "The slab has no gap, because its faces have states of their own or charge passes between them. Moments or a larger reconstruction could open a gap and lower the energy.", "The cut breaks 19.0 Y–B (2.77 to 2.94 Å), 15.9 B–B (1.78 to 1.82 Å), 4.8 Si–Si (2.35 to 2.40 Å) and 3.2 Y–Si (3.30 Å) bonds per nm², besides 6.3 Y–Si (2.86 to 2.89 Å) contacts, for the two new faces together."]}, "run_times": {"this_property": ["The learned potential PET-OMat, first guess at the structure, which DFT may not use (48 atoms): 19 s on 4 vCPUs (AMD EPYC).", "The learned potential PET-OMat, screening and relaxations of candidate slabs, 4 runs: from 2.8 min (at most 128 atoms, 1 face) to 9.0 min (at most 200 atoms, 8 faces) on 16 vCPUs (AMD EPYC), summing to 20 min.", "r²SCAN single point, 27 runs: from 13 s (48 atoms, 36 k-points) to 4.6 min (144 atoms, 49 k-points, cell with vacuum) on 16 vCPUs (AMD EPYC), summing to 50 min.", "r²SCAN single point (48 atoms, 20 k-points): 25 s on 4 vCPUs (AMD EPYC).", "r²SCAN relaxation in a fixed cell, 12 runs (cell with vacuum): from 35 s (96 atoms, 4 k-points, 9 steps) to 4.4 min (144 atoms, 25 k-points, 9 steps) on 16 vCPUs (AMD EPYC), summing to 24 min.", "HSE06 single point with band energies (48 atoms, 36 k-points, bands at 2 k-points): 40 s on 32 vCPUs (AMD EPYC).", "r²SCAN single point with band energies, 2 runs: 12 s (48 atoms, 36 k-points, bands at 1 k-point) and 5.1 min (144 atoms, 49 k-points, bands at 20 k-points, cell with vacuum) on 16 vCPUs (AMD EPYC).", "r²SCAN single point with band energies (48 atoms, 18 k-points, bands at 1 k-point): 25 s on 4 vCPUs (AMD EPYC).", "HSE06 single point, 4 runs (96 atoms, cell with vacuum): from 1.7 min (4 k-points) to 3.2 min (9 k-points) on 16 vCPUs (AMD EPYC), summing to 11 min.", "Together these used 30 vCPU-hours.", "These runs were for 5 cuts of its faces together."]}}